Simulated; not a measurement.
{"formula": "Be2Cm2GeO7", "space_group": "P-42_1m", "property": "effective masses", "method": {"name": "r²SCAN without spin–orbit coupling or phonons, as the bare bands' conductivity masses, averaged over each edge's carriers at 300 K", "program": "The DFT code and BoltzTraP2 26.3.1"}, "notes": ["A carrier's mass is the harmonic mean over directions.", "The distance to the next band is the least at one k-point, among the states within 0.1 eV of the edge.", "The masses are averaged over magnetic domains.", "The moments are held in their order, which a real crystal may have lost at 300 K. Another order, even of nearly the same energy, can halve or double a heavy mass.", "In reality an actinide's 5f bands are much changed by spin–orbit coupling and by correlation, which are left out, so the figures for any edge that is made of them are only a rough guide.", "The remaining notes are on the crystal's structure and ground state.", "Nearly all the compounds of Cm from which the hull is built are copies of like elements' compounds, so a missing competing phase is likelier than usual.", "The gap in r²SCAN is typically 20 to 30% too narrow, by our tests.", "With spin–orbit coupling a gap in r²SCAN is usually too narrow, so it needn't be nearer the real one than the gap without.", "r²SCAN can choose the wrong magnetic order, or give one to a crystal that really has none."], "caution": "Some of these results are doubtful; see the notes after them.", "values": {"electron_mass_mₑ": 0.46, "electron_masses_by_direction_mₑ": {"in the ab plane": 0.44, "along c": 0.5}, "electron_density_of_states_mass_mₑ": 0.44, "effective_density_of_conduction_states_at_300_K_per_cm3": 7.4e+18, "conduction_bottom_at": "Γ", "distance_to_the_next_conduction_band_of_its_spin_eV": 0.32, "hole_mass_mₑ": 6.6, "hole_masses_by_direction_mₑ": {"in the ab plane": 6.6, "along c": 6.6}, "hole_density_of_states_mass_mₑ": 5.9, "effective_density_of_valence_states_at_300_K_per_cm3": 3.6e+20, "valence_top_at": "Z", "distance_to_the_next_valence_band_of_its_spin_eV": 0.04}, "structure": {"cell": {"a": 7.549, "c": 4.882}, "sites": [["Be", "4e", 0.1342, 0.6342, 0.0417], ["Cm", "4e", 0.3412, 0.8412, 0.4958], ["Ge", "2a", 0, 0, 0], ["O", "2c", 0, 0.5, 0.1713], ["O", "4e", 0.1426, 0.6426, 0.7184], ["O", "8f", 0.0786, 0.8273, 0.2055]], "relaxed_in": "r²SCAN", "starting_structure": "a guess, made by putting other elements into another crystal's structure, with its cell estimated from like compounds, by learned potentials and a fit to DFT's volumes"}, "ground_state": {"method": "r²SCAN", "program": "dft", "energy_above_hull_meV_per_atom": 0, "magnetic_order": "antiferromagnetic"}, "notes_on_the_results": {"on_the_method": {"known_error": "We have no test on magnets or on bands as narrow as its holes', whose masses depend strongly on the functional, and whose real carriers often hop as small polarons."}}, "run_times": {"this_property": ["r²SCAN single point with band energies, 6 runs (24 atoms, 144 k-points, spin-polarised): from 48 s (bands at 48 k-points) to 6.0 min (bands at 320 k-points) on 16 vCPUs, summing to 19 min.", "BoltzTraP2, band interpolation and Boltzmann transport (24 atoms, 20 bands, 503 irreducible k-points): 27 s on 4 vCPUs (AMD EPYC).", "Together these used 5.1 vCPU-hours."]}}